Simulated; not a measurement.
{"subject": "Diffusion of Cu in place of Ni, with one Ni vacancy, along the (110) twin boundary of NiSi (MnP type)", "series": ["Vacancies, alone or with a guest, diffusing along the (110) twin boundary of NiSi (MnP type), in which the moving element changes", "Diffusion of Cu in place of Ni, with one Ni vacancy, along grain boundaries of NiSi (MnP type), in which the boundary changes"], "method": "Plane-wave PAW r²SCAN, at a cutoff of 480 eV, with no spin–orbit coupling, zero-point energy, tunnelling or entropy. The periodic cell has 144 sites and one defect, 8.3 Å from its images. Its size is fixed, as are the atoms at its second boundary, 12.5 Å away. The perfect crystal's cell has 96 sites, and meshes that are about as dense. A learned potential proposed the defect's forms and the hops between them, some of several atoms at once, within about 4.5 Å of the boundary. An optimiser of ours then relaxed on r²SCAN's forces the forms that might be lowest, and the forms and saddles of the lowest routes, aiming at 0.03 eV/Å, on 6 k-points and with a Gaussian smearing of 0.25 eV. Those runs had no spin. It passed by those of the host's hops that the potential, corrected by the case's DFT results, put about 0.3 eV or more under their route's top. For some lesser hop it found only a path that stays under the route's top, and no saddle. Hops in which atoms pass from site to site in a ring round the cell, or that take an antisite about half its width from the rest of the defect, were left out. Each relaxed hop was traced from end to end, in steps that move no atom by more than about 1 Å, so a short one may have no points but its ends and its top. No frequencies were calculated. Each energy is a single point on 36 k-points, with a search for lower electronic states, extrapolated from a smearing of 0.15 eV. There the program solves a few k-points and interpolates to the rest, and the search's trials take a coarser mesh. The other methods are such single points on r²SCAN's deciding structures, on 36 k-points, scaled to their own volume of NiSi: PBEsol (360 eV, lengths × 0.9978) and RPBE (360 eV, lengths × 1.0162). Lengths, charges and moments are r²SCAN's. A route is a chain of hops that carries Cu on without end, at least partly along the named direction, and its migration barrier is its highest point over that defect's lowest form. A guest and its vacancy or extra atom travel together, within about half the cell's width, so routes on which they part are left out. Of the host's atoms only Ni was sent from site to site, so forms and routes with antisites weren't sought, though any that turned up count. They could raise or lower the barrier. Each migration barrier counts from the lowest state in its own cell, so where the boundary binds the mover it can have a higher one than the crystal and still carry more.", "known_errors": "In random cases without a gap, a second search, twice as hard and on another potential, changed the easiest direction's value by 0.03 eV on average (2% of the mean value), and by over 0.1 eV in 4 of 32, and the other direction's by 0.02 eV on average (1% of the mean value), and by over 0.1 eV in 3 of 32. In tests, mostly of metals' grain boundaries, a new search in a cell of about twice the area changed the easiest direction's value by 0.15 eV on average (8% of the mean value), and by over 0.1 eV in 7 of 12, and the other direction's by 0.13 eV on average (6% of the mean value), and by over 0.1 eV in 3 of 11. One ordered boundary or interface at 0 K isn't a real one, which is more disordered and has many routes. ", "lab_check": "Too few measurements could be compared to pass or fail our migration barriers in conducting compounds. The mean error of r²SCAN was 1.56 eV for 3 loosely measured activation energies of guests in films of TiN (205% of their size, with all of ours too high). Such measurements disagree widely, and a film may have open gaps between its grains.", "clean_boundary": {"method": "r²SCAN", "crystal": "MnP type", "disorientation_deg": 66.63, "energy_J_m2": 0.647, "excess_volume_A": -0.05, "work_of_separation_J_m2": 3.24, "roomiest_hole_radius_A": 1.94, "roomiest_hole_radius_in_the_bulk_A": 1.93, "repeat_in_coincidence_cells": 1, "found_by": "A search of 999 trials on interatomic potentials, ranked by the learned PET-MAD, varied the grains' slide, the boundary's number of atoms and its repeat, at the crystal's composition. r²SCAN relaxed the lowest candidates, and this is the lowest of those that ended soundly, or the simplest that ties with it."}, "in_the_perfect_crystal": [{"defect": "Cu in place of Ni, with one Ni vacancy", "searched": {"PET-MAD": {"starts": 44, "forms": 33, "paths": 116}, "r²SCAN": {"forms": 13, "paths": 3, "further_tops_looked_at": 11}}, "forms": [{"form": "A", "Cu": {"neighbours_A": {"Si": [2.31, 2.38, 2.42, 2.43, 2.43, 2.48], "Ni": [2.61, 2.64, 2.66, 2.69]}, "next_atom_beyond_those_A": 3.27, "Voronoi_volume_A3": 12.2, "from_the_nearest_Ni_site_A": 0.03, "Bader_charge_e": -0.19}, "emptiest_Ni_site_before_it_was_emptied": {"neighbours_A": {"Si": [2.26, 2.31, 2.31, 2.36, 2.39, 2.39], "Ni": [2.64, 2.64, 2.69, 2.69]}, "next_atom_beyond_those_A": 3.34, "Voronoi_volume_A3": 11.5}, "nearest_atom_to_that_site_now_A": 2.1, "Cu_to_that_A": 3.85, "over_the_lowest_form_eV": {"r²SCAN": 0.0}}, {"form": "B", "Cu": {"neighbours_A": {"Si": [2.32, 2.38, 2.41, 2.43, 2.47, 2.48], "Ni": [2.62, 2.63, 2.65, 2.72]}, "next_atom_beyond_those_A": 3.22, "Voronoi_volume_A3": 12.3, "from_the_nearest_Ni_site_A": 0.07, "Bader_charge_e": -0.21}, "emptiest_Ni_site_before_it_was_emptied": {"neighbours_A": {"Si": [2.26, 2.31, 2.31, 2.36, 2.39, 2.39], "Ni": [2.64, 2.64, 2.69, 2.69]}, "next_atom_beyond_those_A": 3.34, "Voronoi_volume_A3": 11.5}, "nearest_atom_to_that_site_now_A": 1.99, "Cu_to_that_A": 4.15, "over_the_lowest_form_eV": {"r²SCAN": 0.02}}, {"form": "C", "Cu": {"neighbours_A": {"Si": [2.31, 2.38, 2.38, 2.43, 2.44, 2.51], "Ni": [2.6, 2.65, 2.66, 2.67]}, "next_atom_beyond_those_A": 3.32, "Voronoi_volume_A3": 12.1, "from_the_nearest_Ni_site_A": 0.05, "Bader_charge_e": -0.23}, "emptiest_Ni_site_before_it_was_emptied": {"neighbours_A": {"Si": [2.26, 2.31, 2.31, 2.36, 2.39, 2.39], "Ni": [2.64, 2.64, 2.69, 2.69]}, "next_atom_beyond_those_A": 3.34, "Voronoi_volume_A3": 11.5}, "nearest_atom_to_that_site_now_A": 2.1, "Cu_to_that_A": 4.25, "over_the_lowest_form_eV": {"r²SCAN": 0.04}}, {"form": "D", "Cu": {"neighbours_A": {"Si": [2.32, 2.37, 2.39, 2.39, 2.44, 2.47], "Ni": [2.62, 2.63, 2.63, 2.72]}, "next_atom_beyond_those_A": 3.46, "Voronoi_volume_A3": 12.0, "from_the_nearest_Ni_site_A": 0.07, "Bader_charge_e": -0.28}, "emptiest_Ni_site_before_it_was_emptied": {"neighbours_A": {"Si": [2.26, 2.31, 2.31, 2.36, 2.39, 2.39], "Ni": [2.64, 2.64, 2.69, 2.69]}, "next_atom_beyond_those_A": 3.34, "Voronoi_volume_A3": 11.5}, "nearest_atom_to_that_site_now_A": 2.09, "Cu_to_that_A": 3.28, "over_the_lowest_form_eV": {"r²SCAN": 0.13}}], "main_hops": [{"hop": 1, "between_forms": ["D", "D"], "atoms_that_move_A": [["Cu", 3.21]], "Cu_at_the_top": {"neighbours_A": {"Si": [2.11, 2.22, 2.36, 2.5, 2.51], "Ni": [2.27, 2.43, 2.58]}, "next_atom_beyond_those_A": 2.95, "Voronoi_volume_A3": 12.2, "Bader_charge_e": -0.42}, "top_over_its_two_ends_eV": {"r²SCAN": [2.37, 2.37]}, "top_over_the_lowest_form_eV": {"r²SCAN": 2.49}}], "lowest_route_in_any_direction": {"hops_in_a_repeat": 8, "repeat_A": 3.34, "highest_hop": 1, "migration_barrier_eV": {"r²SCAN": 2.49, "PBEsol": 2.52, "RPBE": 2.3}}}], "at_the_boundary": [{"defect": "Cu in place of Ni, with one Ni vacancy", "searched": {"PET-MAD": {"starts": 148, "forms": 137, "paths": 514}, "r²SCAN": {"forms": 22, "paths": 11, "further_tops_looked_at": 22}}, "forms": [{"form": "A", "Cu": {"height_A": 1.26, "neighbours_A": {"Si": [2.32, 2.32, 2.42, 2.59, 2.72, 2.79], "Ni": [2.54, 2.66, 2.68, 2.7, 2.8]}, "next_atom_beyond_those_A": 3.14, "Voronoi_volume_A3": 12.8, "from_the_nearest_Ni_site_A": 0.1, "Bader_charge_e": -0.08}, "emptiest_Ni_site_before_it_was_emptied": {"height_A": 1.3, "neighbours_A": {"Si": [2.31, 2.31, 2.33, 2.34, 2.43, 2.64], "Ni": [2.6, 2.65, 2.67, 2.76, 2.77]}, "next_atom_beyond_those_A": 3.21, "Voronoi_volume_A3": 11.8}, "nearest_atom_to_that_site_now_A": 1.57, "Cu_to_that_A": 4.03, "over_the_lowest_form_eV": {"r²SCAN": 0.0}}, {"form": "B", "Cu": {"height_A": 1.34, "neighbours_A": {"Si": [2.36, 2.36, 2.38, 2.44, 2.5, 2.82], "Ni": [2.59, 2.65, 2.67, 2.68, 2.71]}, "next_atom_beyond_those_A": 3.32, "Voronoi_volume_A3": 12.4, "from_the_nearest_Ni_site_A": 0.11, "Bader_charge_e": -0.13}, "emptiest_Ni_site_before_it_was_emptied": {"height_A": 1.3, "neighbours_A": {"Si": [2.31, 2.31, 2.33, 2.34, 2.43, 2.64], "Ni": [2.6, 2.65, 2.67, 2.76, 2.77]}, "next_atom_beyond_those_A": 3.21, "Voronoi_volume_A3": 11.8}, "nearest_atom_to_that_site_now_A": 1.95, "Cu_to_that_A": 4.86, "over_the_lowest_form_eV": {"r²SCAN": 0.01}}, {"form": "C", "Cu": {"height_A": 1.36, "neighbours_A": {"Si": [2.3, 2.35, 2.37, 2.4, 2.49], "Ni": [2.61, 2.64, 2.68, 2.73, 2.75]}, "next_atom_beyond_those_A": 3.19, "Voronoi_volume_A3": 12.5, "from_the_nearest_Ni_site_A": 0.1, "Bader_charge_e": -0.17}, "emptiest_Ni_site_before_it_was_emptied": {"height_A": 1.3, "neighbours_A": {"Si": [2.31, 2.31, 2.33, 2.34, 2.43, 2.64], "Ni": [2.6, 2.65, 2.67, 2.76, 2.77]}, "next_atom_beyond_those_A": 3.21, "Voronoi_volume_A3": 11.8}, "nearest_atom_to_that_site_now_A": 1.88, "Cu_to_that_A": 4.86, "over_the_lowest_form_eV": {"r²SCAN": 0.02}}, {"form": "D", "Cu": {"height_A": 1.34, "neighbours_A": {"Si": [2.34, 2.37, 2.41, 2.45, 2.53, 2.64], "Ni": [2.58, 2.61, 2.64, 2.65, 2.67]}, "next_atom_beyond_those_A": 3.33, "Voronoi_volume_A3": 12.0, "from_the_nearest_Ni_site_A": 0.05, "Bader_charge_e": -0.14}, "emptiest_Ni_site_before_it_was_emptied": {"height_A": 2.73, "neighbours_A": {"Si": [2.25, 2.29, 2.31, 2.36, 2.39, 2.44], "Ni": [2.66, 2.68, 2.68, 2.76]}, "next_atom_beyond_those_A": 3.25, "Voronoi_volume_A3": 11.6}, "nearest_atom_to_that_site_now_A": 2.07, "Cu_to_that_A": 4.27, "over_the_lowest_form_eV": {"r²SCAN": 0.34}}, {"form": "E", "Cu": {"height_A": 0.01, "neighbours_A": {"Si": [2.28, 2.35, 2.35, 2.38, 2.41, 2.42], "Ni": [2.59, 2.65, 2.67]}, "next_atom_beyond_those_A": 3.25, "Voronoi_volume_A3": 11.9, "from_the_nearest_Ni_site_A": 0.02, "Bader_charge_e": -0.4}, "emptiest_Ni_site_before_it_was_emptied": {"height_A": 1.33, "neighbours_A": {"Si": [2.28, 2.29, 2.33, 2.35, 2.4, 2.64], "Ni": [2.62, 2.65, 2.66, 2.66, 2.7]}, "next_atom_beyond_those_A": 3.34, "Voronoi_volume_A3": 11.4}, "nearest_atom_to_that_site_now_A": 2.16, "Cu_to_that_A": 2.66, "over_the_lowest_form_eV": {"r²SCAN": 0.57}}, {"form": "F", "Cu": {"height_A": 1.31, "neighbours_A": {"Si": [2.32, 2.33, 2.39, 2.41, 2.42, 2.55], "Ni": [2.6, 2.63, 2.68, 2.69]}, "next_atom_beyond_those_A": 3.33, "Voronoi_volume_A3": 12.0, "from_the_nearest_Ni_site_A": 0.04, "Bader_charge_e": -0.26}, "emptiest_Ni_site_before_it_was_emptied": {"height_A": 0.01, "neighbours_A": {"Si": [2.28, 2.29, 2.3, 2.33, 2.35, 2.4], "Ni": [2.6, 2.62, 2.66, 2.77]}, "next_atom_beyond_those_A": 3.25, "Voronoi_volume_A3": 11.2}, "nearest_atom_to_that_site_now_A": 2.19, "Cu_to_that_A": 2.66, "over_the_lowest_form_eV": {"r²SCAN": 0.84}}], "main_hops": [{"hop": 1, "between_forms": ["one that isn't listed", "one that isn't listed"], "atoms_that_move_A": [["Cu", 3.91]], "Cu_at_the_top": {"height_A": 1.01, "neighbours_A": {"Si": [2.14, 2.18, 2.22, 2.4], "Ni": [2.37, 2.37, 2.58]}, "next_atom_beyond_those_A": 2.98, "Voronoi_volume_A3": 12.9, "Bader_charge_e": -0.48}, "top_over_the_lowest_form_eV": {"r²SCAN": 2.01}}, {"hop": 2, "between_forms": ["F", "E"], "atoms_that_move_A": [["Cu", 2.66]], "Cu_at_the_top": {"height_A": 0.41, "neighbours_A": {"Si": [2.23, 2.29, 2.29], "Ni": [2.34]}, "next_atom_beyond_those_A": 2.66, "Voronoi_volume_A3": 13.9, "Bader_charge_e": -0.25}, "top_over_its_two_ends_eV": {"r²SCAN": [1.23, 1.49]}, "top_over_the_lowest_form_eV": {"r²SCAN": 2.07}}, {"hop": 3, "between_forms": ["one that isn't listed", "one that isn't listed"], "atoms_that_move_A": [["Ni", 2.82]], "Ni_at_the_top": {"height_A": 0.47, "neighbours_A": {"Si": [2.18, 2.22, 2.27, 2.5, 2.5], "Ni": [2.4]}, "next_atom_beyond_those_A": 2.97, "Voronoi_volume_A3": 13.4, "Bader_charge_e": -0.56}, "top_over_the_lowest_form_eV": {"r²SCAN": 2.08}}, {"hop": 4, "between_forms": ["A", "D"], "atoms_that_move_A": [["Ni", 3.9]], "Ni_at_the_top": {"height_A": 0.99, "neighbours_A": {"Si": [2.1, 2.13, 2.17, 2.22], "Ni": [2.39, 2.41, 2.51]}, "next_atom_beyond_those_A": 2.96, "Voronoi_volume_A3": 11.7, "Bader_charge_e": -0.97}, "top_over_its_two_ends_eV": {"r²SCAN": [2.11, 1.77]}, "top_over_the_lowest_form_eV": {"r²SCAN": 2.11}}], "lowest_route_along_[001]": {"hops_in_a_repeat": 32, "repeat_A": {"[001]": 5.57, "[1-10]": 6.11}, "highest_hop": 4, "migration_barrier_eV": {"r²SCAN": 2.11, "PBEsol": 2.14, "RPBE": 1.95}}, "lowest_route_along_[1-10]": {"hops_in_a_repeat": 32, "repeat_A": {"[001]": 5.57, "[1-10]": 6.11}, "highest_hop": 4, "migration_barrier_eV": {"r²SCAN": 2.11, "PBEsol": 2.14, "RPBE": 1.95}}}], "result": {"in the perfect crystal": {"migration_barrier_eV": {"r²SCAN": 2.49, "PBEsol": 2.52, "RPBE": 2.3}}, "along [001]": {"migration_barrier_eV": {"r²SCAN": 2.11, "PBEsol": 2.14, "RPBE": 1.95}}, "along [1-10]": {"migration_barrier_eV": {"r²SCAN": 2.11, "PBEsol": 2.14, "RPBE": 1.95}}, "segregation_energy_eV_negative_if_bound": {"r²SCAN": -0.65, "PBEsol": -0.6, "RPBE": -0.61}, "easiest_top_over_the_lowest_state_in_the_perfect_crystal_eV": {"r²SCAN": 1.46, "PBEsol": 1.55, "RPBE": 1.34}, "easiest_direction_less_the_perfect_crystal_eV": {"r²SCAN": -0.38, "PBEsol": -0.38, "RPBE": -0.35}, "agreement": "The methods agree on the sign. In r²SCAN, PBEsol and RPBE the migration barrier is lower along the boundary. They span 0.03 eV, or 8% of the largest.", "with_the_segregation_energy_counted": {"about": "That difference plus the segregation energy is the change in the activation energy of the flux that this defect carries, while it's dilute and in equilibrium with the perfect crystal. A strongly bound one soon fills its sites, and then gains less. Another defect may carry more.", "easiest_direction_less_the_perfect_crystal_eV": {"r²SCAN": -1.03, "PBEsol": -0.98, "RPBE": -0.96}, "agreement": "The methods agree on the sign. In r²SCAN, PBEsol and RPBE that flux has a lower activation energy along the boundary. They span 0.07 eV, or 7% of the largest."}, "log10_rates": {"about": "The common logarithm of (kT/h) exp(−E/kT), per second, with that migration barrier as E. The prefactor is assumed, and entropies and correlation are left out, so it may be off by a few powers of ten. It's for a defect that is already there.", "at_100_C": {"easiest direction": {"r²SCAN": -15.6, "PBEsol": -16.0, "RPBE": -13.4, "spread": 2.6}, "perfect crystal": {"r²SCAN": -20.7, "PBEsol": -21.1, "RPBE": -18.2, "spread": 2.9}}, "at_400_C": {"easiest direction": {"r²SCAN": -2.7, "PBEsol": -2.9, "RPBE": -1.5, "spread": 1.4}, "perfect crystal": {"r²SCAN": -5.5, "PBEsol": -5.7, "RPBE": -4.1, "spread": 1.6}}}}, "structures": {"of": "Cu in place of Ni, with one Ni vacancy, at the boundary, relaxed in r²SCAN", "cell_A": [[5.5689, 6.1081, 0.0], [-5.5689, 6.1081, 0.0], [0.0, 0.0, 25.0817]], "boundary_at_z_A": 12.54, "symbols": "Si Si Si Si Si Si Si Si Si Si Si Si Ni Ni Ni Ni Ni Ni Ni Ni Ni Ni Ni Ni Si Si Si Si Si Si Si Si Si Si Si Si Si Si Si Si Si Si Si Si Si Si Si Si Si Si Si Si Si Si Si Si Si Si Si Si Si Si Si Si Si Si Si Si Si Si Si Si Si Si Si Si Si Si Si Si Si Si Si Si Ni Ni Ni Ni Ni Ni Ni Ni Ni Ni Ni Ni Ni Ni Ni Ni Ni Ni Ni Ni Ni Ni Ni Ni Ni Ni Ni Ni Ni Ni Ni Ni Ni Ni Ni Ni Ni Ni Ni Ni Ni Ni Ni Ni Ni Ni Ni Ni Ni Ni Ni Ni Ni Ni Ni Ni Ni Ni Cu", "lowest_form_A": [[4.61, 3.31, 0.41], [3.81, 0.9, 0.97], [0.95, 5.47, 1.93], [3.74, 2.42, 23.15], [1.02, 3.96, 24.11], [1.82, 0.26, 24.67], [4.61, 9.42, 0.41], [3.81, 7.01, 0.97], [0.95, 11.58, 1.93], [3.74, 8.52, 23.15], [1.02, 10.06, 24.11], [1.82, 6.37, 24.67], [5.26, 5.53, 0.01], [3.11, 4.83, 1.3], [0.39, 1.62, 1.34], [3.17, 4.68, 23.75], [0.33, 1.78, 23.78], [2.47, 2.48, 25.08], [5.26, 11.64, 0.01], [3.11, 10.94, 1.3], [0.39, 7.73, 1.34], [3.17, 10.78, 23.75], [0.33, 7.89, 23.78], [2.47, 8.59, 25.08], [1.89, 3.08, 2.24], [4.67, 1.53, 3.28], [3.72, 5.16, 3.63], [0.95, 3.66, 4.64], [1.87, 1.23, 5.09], [4.64, 5.8, 6.07], [3.7, 3.36, 6.47], [0.94, 1.82, 7.43], [1.88, 5.49, 7.89], [4.65, 3.99, 8.92], [3.74, 1.53, 9.27], [0.91, 6.06, 10.36], [1.69, 3.75, 10.59], [4.56, 2.15, 11.6], [3.79, 5.88, 12.14], [0.95, 2.79, 13.09], [1.77, 5.24, 13.51], [4.59, 0.68, 14.45], [3.68, 3.09, 14.78], [0.91, 4.62, 15.83], [1.84, 0.96, 16.23], [4.62, 2.47, 17.2], [3.7, 4.9, 17.64], [0.92, 0.32, 18.63], [1.85, 2.76, 19.02], [4.64, 4.3, 19.99], [3.73, 0.62, 20.44], [0.93, 2.12, 21.46], [1.88, 4.6, 21.81], [4.67, 0.03, 22.84], [1.89, 9.19, 2.24], [4.67, 7.64, 3.27], [3.73, 11.27, 3.63], [0.94, 9.77, 4.65], [1.86, 7.34, 5.1], [4.66, 11.91, 6.08], [3.72, 9.48, 6.46], [0.93, 7.92, 7.46], [1.82, 11.6, 7.84], [4.64, 10.09, 8.85], [3.69, 7.62, 9.28], [0.86, 12.16, 10.27], [1.88, 9.82, 10.62], [4.66, 8.36, 11.56], [4.2, 11.5, 11.75], [0.97, 8.94, 12.97], [1.87, 11.36, 13.45], [4.64, 6.78, 14.48], [3.68, 9.16, 14.81], [0.91, 10.73, 15.79], [1.84, 7.08, 16.19], [4.6, 8.58, 17.23], [3.7, 11.02, 17.63], [0.91, 6.43, 18.62], [1.85, 8.88, 19.01], [4.63, 10.41, 19.99], [3.72, 6.72, 20.44], [0.93, 8.23, 21.45], [1.88, 10.7, 21.81], [4.67, 6.14, 22.85], [5.23, 3.76, 2.73], [2.46, 0.79, 2.87], [0.35, 5.92, 4.17], [3.13, 2.94, 4.2], [5.23, 1.96, 5.54], [2.45, 5.08, 5.57], [0.36, 4.09, 6.93], [3.14, 1.08, 7.02], [5.27, 0.09, 8.36], [2.45, 3.22, 8.4], [0.31, 2.26, 9.64], [3.16, 5.4, 9.83], [5.26, 4.32, 11.26], [3.04, 3.64, 12.48], [0.35, 0.56, 12.55], [2.41, 1.34, 13.98], [5.2, 4.52, 13.88], [0.33, 2.39, 15.35], [3.11, 5.35, 15.4], [5.22, 0.22, 16.7], [2.43, 3.19, 16.75], [0.33, 4.16, 18.08], [3.12, 1.05, 18.15], [5.22, 2.04, 19.5], [2.44, 5.03, 19.55], [0.34, 6.0, 20.89], [3.13, 2.88, 20.92], [5.24, 3.85, 22.22], [2.44, 0.71, 22.35], [5.23, 9.86, 2.73], [2.46, 6.9, 2.87], [0.35, 12.02, 4.16], [3.13, 9.05, 4.2], [5.24, 8.07, 5.52], [2.45, 11.19, 5.56], [0.32, 10.18, 6.95], [3.13, 7.21, 7.0], [5.22, 6.23, 8.32], [2.45, 9.35, 8.38], [0.36, 8.37, 9.69], [3.13, 11.53, 9.71], [2.45, 7.56, 11.22], [3.13, 9.69, 12.56], [0.3, 6.7, 12.57], [2.46, 7.42, 13.87], [5.17, 10.62, 13.88], [0.33, 8.49, 15.29], [3.11, 11.46, 15.4], [5.22, 6.32, 16.72], [2.43, 9.31, 16.74], [0.33, 10.27, 18.07], [3.11, 7.15, 18.14], [5.22, 8.15, 19.52], [2.44, 11.14, 19.55], [0.34, 12.11, 20.89], [3.12, 8.98, 20.92], [5.24, 9.96, 22.22], [2.43, 6.82, 22.35], [2.4, 1.36, 11.28]], "top_of_the_easiest_route_A": [[4.61, 3.31, 0.41], [3.81, 0.9, 0.97], [0.95, 5.47, 1.93], [3.74, 2.42, 23.15], [1.02, 3.96, 24.11], [1.82, 0.26, 24.67], [4.61, 9.42, 0.41], [3.81, 7.01, 0.97], [0.95, 11.58, 1.93], [3.74, 8.52, 23.15], [1.02, 10.06, 24.11], [1.82, 6.37, 24.67], [5.26, 5.53, 0.01], [3.11, 4.83, 1.3], [0.39, 1.62, 1.34], [3.17, 4.68, 23.75], [0.33, 1.78, 23.78], [2.47, 2.48, 25.08], [5.26, 11.64, 0.01], [3.11, 10.94, 1.3], [0.39, 7.73, 1.34], [3.17, 10.78, 23.75], [0.33, 7.89, 23.78], [2.47, 8.59, 25.08], [1.88, 3.09, 2.23], [4.66, 1.54, 3.26], [3.72, 5.18, 3.62], [0.95, 3.67, 4.62], [1.86, 1.24, 5.06], [4.64, 5.81, 6.07], [3.71, 3.4, 6.43], [0.95, 1.83, 7.36], [1.9, 5.46, 7.88], [4.46, 4.23, 9.01], [3.72, 1.56, 9.25], [1.02, 6.44, 9.99], [1.93, 3.47, 10.46], [4.63, 2.16, 11.57], [3.86, 5.94, 12.2], [0.94, 2.77, 13.15], [1.78, 5.24, 13.72], [4.58, 0.69, 14.5], [3.7, 3.11, 14.8], [0.9, 4.61, 15.91], [1.84, 0.97, 16.27], [4.64, 2.48, 17.21], [3.73, 4.9, 17.68], [0.92, 0.34, 18.65], [1.86, 2.77, 19.04], [4.65, 4.3, 20.01], [3.73, 0.63, 20.45], [0.94, 2.12, 21.47], [1.88, 4.6, 21.82], [4.67, 0.03, 22.85], [1.89, 9.19, 2.24], [4.66, 7.65, 3.26], [3.72, 11.28, 3.62], [0.94, 9.8, 4.67], [1.85, 7.36, 5.08], [4.65, 11.92, 6.04], [3.71, 9.48, 6.44], [0.92, 7.97, 7.4], [1.84, 11.65, 7.84], [4.62, 10.11, 8.81], [3.67, 7.61, 9.24], [0.84, 12.19, 10.27], [1.89, 9.88, 10.63], [4.73, 8.38, 11.5], [4.44, 11.45, 11.69], [1.02, 9.0, 12.96], [1.92, 11.38, 13.46], [4.66, 6.79, 14.5], [3.7, 9.18, 14.82], [0.92, 10.74, 15.81], [1.85, 7.1, 16.22], [4.6, 8.59, 17.26], [3.71, 11.02, 17.66], [0.93, 6.44, 18.65], [1.85, 8.89, 19.02], [4.63, 10.42, 20.02], [3.73, 6.73, 20.45], [0.93, 8.23, 21.46], [1.88, 10.7, 21.82], [4.67, 6.14, 22.86], [5.23, 3.76, 2.74], [2.46, 0.8, 2.85], [0.35, 5.94, 4.14], [3.13, 2.95, 4.18], [5.22, 1.99, 5.5], [2.44, 5.11, 5.54], [0.35, 4.1, 6.9], [3.14, 1.12, 6.96], [5.2, 0.15, 8.26], [2.45, 3.24, 8.31], [0.3, 2.26, 9.56], [1.83, 5.3, 11.56], [5.28, 4.33, 11.3], [3.07, 3.52, 12.56], [0.39, 0.57, 12.56], [2.42, 1.36, 14.04], [5.23, 4.55, 13.9], [0.34, 2.4, 15.39], [3.15, 5.37, 15.48], [5.22, 0.23, 16.75], [2.45, 3.2, 16.79], [0.34, 4.17, 18.13], [3.13, 1.07, 18.17], [5.23, 2.05, 19.52], [2.44, 5.04, 19.57], [0.34, 6.01, 20.9], [3.13, 2.88, 20.93], [5.24, 3.85, 22.23], [2.44, 0.71, 22.36], [5.22, 9.87, 2.72], [2.45, 6.91, 2.86], [0.34, 12.03, 4.15], [3.12, 9.06, 4.19], [5.22, 8.08, 5.49], [2.45, 11.2, 5.57], [0.3, 10.2, 7.03], [3.11, 7.21, 7.0], [5.24, 6.27, 8.29], [2.44, 9.4, 8.36], [0.3, 8.56, 9.58], [3.17, 11.56, 9.73], [2.53, 7.68, 11.2], [3.2, 9.74, 12.55], [0.32, 6.78, 12.7], [2.49, 7.45, 13.9], [5.19, 10.63, 13.93], [0.35, 8.5, 15.28], [3.12, 11.48, 15.44], [5.23, 6.33, 16.75], [2.43, 9.32, 16.76], [0.35, 10.29, 18.09], [3.12, 7.16, 18.17], [5.23, 8.16, 19.54], [2.44, 11.15, 19.57], [0.34, 12.12, 20.9], [3.12, 8.98, 20.93], [5.24, 9.96, 22.23], [2.43, 6.82, 22.36], [2.49, 1.25, 11.36]]}, "run_times": ["search for forms and paths on the learned potential PET-MAD (143 atoms): 2,374 s on 16 vCPUs (Intel Xeon).", "r²SCAN relaxations of forms, paths and saddles in the DFT code, 12 runs (143 atoms): 23 to 129 s each on one H100.", "force constants on the learned potential PET-MAD, from which DFT's optimiser starts, 9 runs (143 atoms): 42 to 167 s each on 8 vCPUs (AMD EPYC, Intel Xeon).", "search for forms and paths on the learned potential PET-MAD, 11 runs (95 to 143 atoms): 2 to 792 s each on 8 vCPUs (AMD EPYC, Intel Xeon).", "r²SCAN single point, with a search for lower electronic states, in the DFT code, 10 runs (143 atoms): 37 to 46 s each on one H100.", "PBEsol stresses of the perfect crystal, for its lattice, in the DFT code (8 atoms): 54 s on 16 vCPUs (AMD EPYC).", "PBEsol single point, with a search for lower electronic states, in the DFT code, 4 runs (143 atoms): 21 to 27 s each on one H100.", "RPBE stresses of the perfect crystal, for its lattice, in the DFT code (8 atoms): 49 s on 16 vCPUs (AMD EPYC).", "RPBE single point, with a search for lower electronic states, in the DFT code, 4 runs (143 atoms): 20 to 32 s each on one H100.", "r²SCAN single point, with a search for lower electronic states, in the DFT code (144 atoms): 32 s on one H200.", "PBEsol single point, with a search for lower electronic states, in the DFT code (144 atoms): 21 s on one H200.", "RPBE single point, with a search for lower electronic states, in the DFT code (144 atoms): 19 s on one H200.", "r²SCAN relaxations of forms, paths and saddles in the DFT code, 12 runs (95 atoms): 117 to 1,277 s each on 8 vCPUs (AMD EPYC, AMD EPYC 9755, Intel Xeon, Intel Xeon 6975P-C).", "r²SCAN single point, with a search for lower electronic states, in the DFT code, 6 runs (95 to 96 atoms): 413 to 687 s each on 8 vCPUs (AMD EPYC, AMD EPYC 9755, Intel Xeon 6975P-C).", "PBEsol single point, with a search for lower electronic states, in the DFT code, 4 runs (95 to 96 atoms): 160 to 278 s each on 8 vCPUs (AMD EPYC).", "RPBE single point, with a search for lower electronic states, in the DFT code, 4 runs (95 to 96 atoms): 156 to 347 s each on 8 vCPUs (AMD EPYC, Intel Xeon)."]}